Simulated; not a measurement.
{"reaction": "SiHCl2OCH3 + CH3OH → SiHCl(OCH3)2 + HCl", "what": "Protolysis in the gas: the CH3O of CH3OH takes the place of Cl on Si, and that leaves with its H.", "about": "One reaction of two uncharged molecules in the gas. The first is a precursor for atomic layer or chemical vapour deposition, a fragment of one or the product of its earlier exchanges, and the other a co-reactant, etchant, by-product or radical that it may meet. Such reactions run where doses overlap, and are only analogues of those on a surface. The reaction was listed by rule, so the same pair may react faster in another way, and its molecules may never have been made. Each is taken as a monomer, though some, such as BH3 and many of Al's, dimerise. Formulas show which atoms are joined, and no multiple bonds.", "method": {"program": "PySCF 2.15.1, in Gaussian basis sets with density fitting. Elements beyond Kr have scalar-relativistic core potentials, and lighter ones no relativity.", "search": "The learned potential OrbMol-v2 searched each molecule's shapes, conformers and spins. It sought the path from random guesses with the bonds half made, and by drawing the free molecules together, and followed each saddle down on both sides. Isomers of one complex are taken to interconvert freely.", "structures": "The lowest few forms of each molecule and the lowest path's saddles were relaxed in ωB97X-D3(BJ), in def2-TZVP with def2-SVP on C and H. So were that path's intermediates, and the reactants' complex and the deepest one where the potential binds them by over 34 kJ/mol, in one whole spin. That functional also gave the harmonic vibrations (by finite differences), the dipoles, the Mayer bond orders and the Hirshfeld charges, whose free atoms are spherical, spin-restricted Hartree–Fock ones.", "energies": "Single points on those structures in def2-TZVPD, with no counterpoise correction. ωB97M-V is the main method, and each molecule has the spin that is lowest in it. Open shells are unrestricted, and so is a singlet saddle, pair's complex or molecule with a partly filled d shell, where ωB97X-D3(BJ) finds that lower. Those states were tested for stability only in that functional, from which the others start. The d⁰ molecules of Cr, Ru and Os were tested too, unless a doubt says otherwise, but are taken as open shells only where all four functionals prefer that by 8 kJ/mol or more, since exact exchange favours it. Other singlet molecules are restricted and untested. r²SCAN has no exact exchange, and usually puts barriers too low. Spin–orbit coupling is left out, but for the levels of free O, OH and halogen atoms, which are from separate first-order PBE0 runs in our DFT code.", "CCSD(T)": "On restricted Hartree–Fock orbitals with a frozen core, in def2-TZVPP, plus MP2's change on going to def2-QZVPP. It isn't extrapolated to a complete basis. Transition metals' outer s and p shells, and the d shells of Ga to Br and In to I, are correlated in these valence bases with no counterpoise correction, which overbinds their saddles and complexes (by up to 26 kJ/mol, or 39%, in a few tests in MP2).", "thermal_terms": "Ideal gases at 1 bar, of rigid rotors with unscaled harmonic vibrations, each in one conformer. The entropy of modes under about 100 cm⁻¹ is damped by Grimme's formula. All the methods share these terms.", "rates": "Transition-state theory from the free reactants over each saddle, with Eckart's tunnelling. That is in series with their meeting, as hard spheres 5 Å across, and with the products' parting, by detailed balance with such a meeting (or for a single product, with its falling apart at kT/h). They're forward rates, in the limit of high pressure, with any complex in a steady state. An error of 10 kJ/mol changes one eightfold at 300 °C. The shared entropies' error can be tenfold too, and isn't in the spread."}, "known_errors": ["Against measurements on small molecules, ωB97M-V missed three of our five marks. Its reaction enthalpies are off by 7 kJ/mol on average (8%) in 27 cases with no transition metal, which passed, and by 20 (24%) in 14 with one, which missed. Its 16 rates of abstraction are off threefold on average, which passed. Its 12 other rates are off twentyfold, and their changes between like cases by 106%, which missed. The worst are its only two of transition metals: Ti(NMe2)4 with NH3 is ten million times too slow, for no known reason, and Fe(CO)4 with H2, which changes spin, 20,000 times too fast. Its 20 activation energies are off by 7 kJ/mol (42%), which missed. In that order CCSD(T), which lacks that Ti case, is off by 6%, 16%, elevenfold, eightfold and 21%. Four more cases have no calculated rate. Nearly all the rates are of silanes and germanes, and none is of Mo, W, Ru, Rh or Ir, nor of an exchange between centres, a silylation, an addition to an oxo or a transfer of O.", "In 47 random cases with a rate, most of them small, a separate search from other random starts gave one over ten times higher in 1 (2%), by 300,000 times, and over ten times lower in 2.", "DFT refines only the potential's lowest saddle for a stage, unless that fails. "], "molecules": {"SiHCl2OCH3": {"spin": "singlet", "reacting_bonds": ["Si–Cl 2.04 Å, order 1.17"], "charges_e": ["Si +0.41"], "dipole_D": 1.41, "symmetry_number": 1}, "CH3OH": {"spin": "singlet", "reacting_bonds": ["H–O 0.96 Å, order 0.98"], "dipole_D": 1.78, "symmetry_number": 1}, "SiHCl(OCH3)2": {"spin": "singlet", "reacting_bonds": ["Si–O 1.62 Å, order 1.24"], "charges_e": ["Si +0.46"], "dipole_D": 1.46, "symmetry_number": 1}, "HCl": {"spin": "singlet", "reacting_bonds": ["H–Cl 1.28 Å, order 0.99"], "dipole_D": 1.26, "symmetry_number": 1}}, "reaction_enthalpy_at_298_K_kJ_mol": {"ωB97M-V": -17.8, "PW6B95-D3(BJ)": -15.2, "PBE0-D3(BJ)": -11.2, "r²SCAN-D4": -16.6, "CCSD(T)": -20.5, "range": "9.3 kJ/mol, 57% of their mean size", "signs": "agree"}, "of_which_zero_point_kJ_mol": -9.2, "reaction_entropy_at_298_K_J_mol_K": -12.2, "ωB97M-V_reaction_free_energy_at_1_bar_kJ_mol": {"100 °C": -12.8, "200 °C": -11.0, "300 °C": -9.2, "400 °C": -7.4}, "paths": [{"whole_spin": "singlet", "tries": 160, "path": "The lowest found. A lower one may exist.", "stages": [{"saddle_between": "the reactants' complex and the products' complex, by descents on the potential, whose saddle is like this one", "imaginary_mode_cm-1": "125i", "enthalpy_over_the_free_reactants_at_298_K_kJ_mol": {"ωB97M-V": 43.4, "PW6B95-D3(BJ)": 45.6, "PBE0-D3(BJ)": 43.5, "r²SCAN-D4": 39.7, "CCSD(T)": 48.6, "range": "8.9 kJ/mol, 20% of their mean size", "signs": "agree"}, "of_which_zero_point_kJ_mol": 3.9, "entropy_at_298_K_J_mol_K": -173.0, "parting": ["Si–Cl 2.54 Å, order 0.54", "H–O 1.03 Å, order 0.73"], "forming": ["Si–O 1.80 Å, order 0.76", "H–Cl 1.84 Å, order 0.28"], "charge_on_the_first_reactants_atoms_e": -0.26, "structure_Å": "C 0.00 0.00 0.00; H -0.82 0.72 -0.12; H 0.85 0.29 -0.63; H -0.34 -1.00 -0.31; O 0.37 0.02 1.37; Si 1.17 -1.05 2.28; H 0.83 -2.46 2.43; Cl 2.44 -1.93 0.28; Cl 0.60 -0.34 4.17; C 3.34 0.72 2.85; H 2.98 1.43 2.09; H 4.44 0.70 2.89; H 2.92 0.97 3.83; O 2.90 -0.62 2.53; H 3.25 -0.99 1.64"}]}], "rates": {"°C": [100, 200, 300, 400], "log10_rate_constant_cm3_per_molecule_and_s": {"ωB97M-V": [-21.6, -20.1, -19.2, -18.5], "PW6B95-D3(BJ)": [-21.9, -20.4, -19.4, -18.6], "PBE0-D3(BJ)": [-21.6, -20.1, -19.2, -18.5], "r²SCAN-D4": [-21.0, -19.7, -18.8, -18.2], "CCSD(T)": [-22.3, -20.7, -19.6, -18.9], "range": [1.3, 1.0, 0.8, 0.7]}, "ωB97M-V_log10_chance_per_collision": [-12.2, -10.8, -9.9, -9.2], "ωB97M-V_limited_at_300_°C_by": "a saddle", "ωB97M-V_tunnelling_factor_at_the_highest_saddle": [1.0, 1.0, 1.0, 1.0]}, "doubts": ["Some of these results are doubtful; see the notes after them."], "notes_on_the_results": {"doubts": ["On the potential the singlet saddle's descent towards the reactants stops in a strained form, about 41 kJ/mol over them. The way between the two wasn't sought, so the barrier may be higher."]}, "run_times": ["search over shapes, conformers and spins, with the learned potential OrbMol-v2, 4 runs (2 to 13 atoms): 10 to 30 s each on 4 vCPUs (AMD EPYC, Intel Xeon).", "ωB97X-D3(BJ) relaxations and vibrations, and single points in four functionals, in PySCF, 2 runs (9 to 13 atoms): 198 to 468 s each on 8 vCPUs (AMD EPYC).", "ωB97X-D3(BJ) relaxations and vibrations, and single points in four functionals, in PySCF, 2 runs (2 to 6 atoms): 8 to 31 s each on 4 vCPUs (AMD EPYC).", "search for a reaction's path, with the learned potential OrbMol-v2, 2 runs (15 atoms): 367 to 395 s each on 16 vCPUs (AMD EPYC).", "ωB97X-D3(BJ) saddle search and vibrations, and single points in four functionals, in PySCF (15 atoms): 727 s on 8 vCPUs (AMD EPYC).", "CCSD(T) in a triple-zeta basis, and MP2 in that and a quadruple-zeta one, in PySCF, 2 runs (13 to 15 atoms): 1,011 to 3,573 s each on 16 vCPUs (AMD EPYC).", "CCSD(T) in a triple-zeta basis, and MP2 in that and a quadruple-zeta one, in PySCF (9 atoms): 392 s on 8 vCPUs (AMD EPYC).", "CCSD(T) in a triple-zeta basis, and MP2 in that and a quadruple-zeta one, in PySCF, 2 runs (2 to 6 atoms): 4 to 21 s each on 4 vCPUs (AMD EPYC)."]}